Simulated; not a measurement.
{"property": "ideal tensile strength", "host": "ZnS", "host_structure": "zinc-blende", "load": "tension along [1 1 1]", "series": ["Ideal strengths of zinc-blende ZnS", "The ideal strength of zinc-blende crystals in tension along [1 1 1]"], "definition": "The crystal is stretched along [1 1 1], which is z, with its atoms and the other five stresses relaxed. The x axis is along [1 -1 0]. The ideal strength is the first peak of the true stress against the engineering strain, along a path that keeps the cell's periodicity and the symmetry that the load leaves. It is an upper bound for a crystal with no defects, and real ones usually fail far below it.", "method": "r²SCAN, PBEsol and RPBE each relaxed the crystal and followed its own path, in VASP 6.6.1 (a patched build), in a cell of 2 atoms with 5,832 k-points and Gaussian smearing of 0.1 eV. All values are from plane waves to 600 eV and the PAW datasets Zn_GW and S_h. Stresses were corrected for the basis's Pulay stress. An optimiser of ours relaxed whatever the load's symmetry leaves free, until what was left should change the stress by about 1% or 0.02 GPa, though a point, even the peak, can be some 6% high where the crystal is about to give way. The highest point was then nudged, within that symmetry, and relaxed again more tightly. A fall of under 2% or 0.03 GPa isn't counted as a peak. The peak is the highest calculated point, so its strain can be off by half a step, and its stress can be about 2% low. HSE06 is a single point at r²SCAN's peak, on 125 k-points. Its stress is the slope of its energy along that path, with r²SCAN's change to the finer mesh added, so it only estimates its own peak. The runs had no spin. r²SCAN's path was tested near its highest stress, and further back if it was unstable there. The test took the phonons by finite displacements (Phonopy), at the 16 wavevectors of a supercell of 32 atoms with 64 k-points, and long waves in every direction from the elastic constants under that stress. It misses instabilities at other wavevectors, and any that has healed by that strain. Wavevectors are in the conventional cell's reciprocal vectors. Gaps are those on the k-mesh. There is no spin–orbit coupling, zero-point motion or temperature.", "known_errors": "On the cases calculated so far, the main method missed its check against published measurements, most of them taken from abstracts or at second hand: the limit in tension should be at least the strength of the best whiskers, nanowires and sheets, and was 2.4 times that at the median of 31 axes. But it was over 10% below in 5, mostly fcc metals along [1 1 0], whose measurements are themselves doubtful. Over all, the order was right in 84% of the pairs whose measurements differ by over 30%. In a sample of cases, a finer k-mesh with less smearing moved most peaks by under 1%, but several metals' by up to 7%. Where a curve pauses, the mesh can also decide whether that pause counts as the first peak, and so change the value severalfold. Single points in a second code, our DFT code, on the same structures gave most peak stresses within 2%, and all over 1 GPa within 6%. Where PBEsol's peak was estimated in the same way as HSE06's, as a test, it missed that functional's own by 1% at the median, but by over 10% in a few cases.", "peak_stress_GPa": {"r2SCAN": 13.0, "PBEsol": 13.3, "RPBE": 8.62, "HSE06": 12.0}, "agreement": "The methods span 4.68 GPa, or 40% of their mean size.", "strain_at_the_peak_percent": {"r2SCAN": 13.8, "PBEsol": 15.0, "RPBE": 11.2}, "how_the_path_ends": {"r2SCAN, PBEsol and RPBE": "The stress passes through a smooth peak."}, "earlier_instability": "In r²SCAN no tested phonon or long wave is clearly unstable at a strain of 12.5%, where the stress is 98% of its highest.", "peak_stress_over_modulus_under_this_load_r2SCAN": 0.103, "unstrained_crystal": {"space_group": "F-43m (216)", "conventional_cell_to_which_the_indices_refer": {"r2SCAN": {"a_ang": 5.393}, "PBEsol": {"a_ang": 5.36}, "RPBE": {"a_ang": 5.513}}, "modulus_under_this_load_from_the_elastic_constants_r2SCAN_GPa": 126, "the_same_from_a_parabola_through_the_path's_first_three_points_r2SCAN_GPa": 126, "structure_r2SCAN": {"cell_ang": [[-1.907, -1.101, 3.114], [1.907, -1.101, 3.114], [0.0, 2.202, 3.114]], "atoms_ang": ["Zn 0.000 0.000 0.000", "S 0.000 0.000 2.335"]}}, "path_r2SCAN": {"columns": ["strain_percent", "stress_GPa", "energy_meV_per_atom", "volume_change_percent", "strain_along_x_percent", "strain_along_y_percent", "the_Zn–S_bond_that_stretches_most_ang", "gap_eV"], "rows": ["0.0 | 0.01 | 0.0 | 0.0 | 0.0 | 0.0 | 2.335 | 2.69", "1.0 | 1.26 | 0.9 | 0.5 | -0.2 | -0.2 | 2.346 | 2.64", "2.5 | 3.1 | 5.0 | 1.3 | -0.6 | -0.6 | 2.362 | 2.55", "5.0 | 6.05 | 19.1 | 2.7 | -1.1 | -1.1 | 2.394 | 2.37", "7.5 | 8.81 | 41.8 | 4.3 | -1.5 | -1.5 | 2.435 | 2.15", "10.0 | 11.2 | 71.6 | 6.0 | -1.8 | -1.8 | 2.489 | 1.94", "12.5 | 12.7 | 107.3 | 8.1 | -2.0 | -2.0 | 2.566 | 1.76", "13.8 | 13.0 | 126.3 | 9.3 | -2.0 | -2.0 | 2.621 | 1.72", "15.0 | 12.8 | 145.4 | 10.7 | -1.9 | -1.9 | 2.684 | 1.71", "17.5 | 10.8 | 180.6 | 14.1 | -1.5 | -1.5 | 2.85 | 1.85"]}, "tests_of_stability_r2SCAN": {"columns": ["strain_percent", "lowest_phonon", "stiffness_of_the_softest_long_wave_GPa"], "rows": ["12.5 | 1.96 THz at q = (0, 0.5, -0.5) | 14.7"]}, "path_PBEsol_strain_percent_and_stress_GPa": "0.0 0.0; 1.0 1.22; 2.5 3.02; 5.0 5.94; 7.5 8.69; 10.0 11.1; 12.5 12.8; 13.8 13.3; 15.0 13.3; 16.2 13.0; 17.5 11.8", "path_RPBE_strain_percent_and_stress_GPa": "0.0 -0.01; 1.0 1.05; 2.5 2.59; 5.0 4.99; 7.5 7.04; 10.0 8.44; 11.2 8.62; 12.5 8.47; 15.0 6.68", "at_the_highest_stress_r2SCAN": {"space_group": "R3m (160)", "stresses_xx_yy_zz_yz_xz_xy_GPa_tension_positive": [0.01, 0.01, 13.0, 0.0, 0.0, 0.0], "bonds_in_the_cell_with_their_lengths_unstrained_and_here_ang": ["1 Zn–S: 2.34 to 2.62", "3 Zn–S: 2.34 to 2.35"], "structure": {"cell_ang": [[-1.869, -1.079, 3.542], [1.869, -1.079, 3.542], [0.0, 2.159, 3.542]], "atoms_ang": ["Zn 0.000 0.000 0.018", "S 0.000 0.000 2.639"]}}, "gaps_there_on_HSE06's_mesh_eV": {"HSE06": 2.37, "r2SCAN": 1.71}, "run_times": ["r²SCAN relaxation of the crystal, in VASP (2 atoms): 142 s on 16 vCPUs (AMD EPYC).", "r²SCAN relaxations along the path, in VASP (2 atoms): 1,366 s on 16 vCPUs (AMD EPYC).", "HSE06 single point at the peak, in VASP (2 atoms): 125 s on 32 vCPUs (AMD EPYC).", "r²SCAN single point at the peak, in VASP (2 atoms): 17 s on 16 vCPUs (AMD EPYC).", "r²SCAN phonons and stiffness of the unstrained crystal, in VASP (32 atoms): 3,180 s on 32 vCPUs (AMD EPYC).", "r²SCAN phonons and stiffness of the strained crystal, in VASP (32 atoms): 5,322 s on 32 vCPUs (AMD EPYC).", "PBEsol relaxation of the crystal, in VASP (2 atoms): 24 s on 16 vCPUs (AMD EPYC).", "PBEsol relaxations along the path, in VASP (2 atoms): 337 s on 16 vCPUs (Intel Xeon).", "RPBE relaxation of the crystal, in VASP (2 atoms): 23 s on 16 vCPUs (AMD EPYC).", "RPBE relaxations along the path, in VASP (2 atoms): 490 s on 16 vCPUs (AMD EPYC)."]}